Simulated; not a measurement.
{"material": "P6₃/mmc Os(0001) on R-3m LaSb₅O₁₂(10-14)", "family": "metals on semiconductors and insulators", "design": {"substrate": "LaSb5O12", "film": "Os", "fit": 1}, "method": "One abrupt interface between two stoichiometric slabs in vacuum, at 0 K, with the film strained to the substrate. Indices are on the axes of each space group's standard setting. Each crystal was relaxed beforehand in r²SCAN+rVV10 in VASP. The learned potential PET-MAD ranked its faces and endings, and with D3 chose the arrangement, and but for magnetic metals and some other magnets set the film's thinning and inner displacements and each slab's far face, which DFT holds as they are. r²SCAN+rVV10 in our DFT code (PAW, 480 eV, dipole correction) relaxed up to 6 Å on each side of the interface, and the same atoms of each slab alone, for up to three pairs of endings. The values are those of the pair with the highest work of separation less the cost of its two cuts, which is the potential's. That pair's bare substrate is then looked up in a table, made once beforehand, of the slabs that this library's calculations relaxed for the same cut of that face. The lowest in the same cell and on the same k-mesh is taken, unless one on another mesh, or in a smaller cell that tiles this one, is clearly lower. Any with more paired anions is passed over. The table's slab is run as it stands, in this cell and on this k-mesh, and here it's 0.58 J/m² lower than the search's own. So the work of separation, the substrate's bare levels and the dipole are that slab's. The bare film is the search's own, and may not be its lowest. The field that carries the joined cell's band edges to the interface is still fitted with the search's own slab. Band edges are those of the unstrained bulk crystals in HSE06, plus any spin–orbit shift, lined up by the atoms' potentials in each slab's middle, and followed to the interface along any field there. The spin–orbit shifts of LaSb₅O₁₂ are from r²SCAN in VASP.", "check_against_measurements": {"summary": "The barriers were compared with published measurements on 249 pairs, whatever face was measured and with a pair's two barriers related by its measured gap, and were 0.45 eV off for electrons and 0.53 for holes (root mean square), with the largest misses on wide gaps. Their differences between two substrates under one metal beat predicting none, though for electrons only narrowly without the gaps of over 5 eV, but those between two metals on one substrate didn't: they were 0.44 eV off against 0.38, though 70% of those measured at 0.2 eV or more had the right sign. The works were compared with those of 62 pairs, mostly from liquid drops on ceramics or glass and then raised by 28% (the median by which the solid metals' calculated surface energies exceed their liquids' measured surface tensions), and were 0.76 J/m² too high on average, most of all on nitrides, SiC and diamond, and their differences were worse than predicting none (1.04 against 0.54 J/m²). The dipole is unchecked. Where two metals' barriers were calculated to differ by 0.65 eV or more, the measured difference was typically a third of that, so a ranking of metals is the calculation's, and may not hold in real contacts. The 25 electron barriers that were calculated at 0.6 eV or less, with 1.5 eV or more for holes, were 0.5 eV too low on average. About a fifth of the library was added after this comparison: most of its magnets, ordered alloys and semimetals, every crystal of over 24 atoms, and those with Pr, Nd or a noble gas. Eleven electron barriers with those metals, seven of them Cr's, were then 0.77 eV off, or 0.43 without Cr on BN, which was 2.2 eV too low. Three more were stopped unfinished.", "properties": {"electron barrier": {"bar": "missed, with an error in a change of substrate of 0.63 eV, against a bar of 0.40 and 1.31 for predicting no change", "least_change_taken_as_resolved": "0.65 eV"}, "hole barrier": {"bar": "missed, with an error in a change of substrate of 0.80 eV, against a bar of 0.40 and 1.71 for predicting no change", "least_change_taken_as_resolved": "0.8 eV"}}, "failed": {"a barrier's change between two metals on one substrate": "an error of 0.44 eV, against a bar of 0.40 and 0.38 for predicting no change", "work of separation": "an error in a change of 1.04 J/m², against a bar of 0.45 and 0.54 for predicting no change"}}, "known_limit": "Against measurements of liquid metals on crystals with a gap, this method's works of separation did worse than predicting no change. They are those of ideal, clean faces, and can be many times the measured ones, above all on diamond, SiC and nitrides.", "warnings": ["Nothing tests how far the two crystals would react in time, or whether this interface could be grown. Other faces, endings or oxygen contents can give very different values."], "caution": "Some of these results are doubtful; see the notes after them.", "substrate": {"formula": "LaSb5O12", "space_group": "R-3m", "lattice_lengths_A": [7.285, 7.285, 16.403], "face": "(10-14)", "cells_in_the_ending": 1, "outer_planes_before_relaxing": "O, Sb at 0.7 Å, SbO₃ at 1.2 Å, LaSbO₄ at 2.5 Å (the cut goes through a plane of O₃, and leaves it partly filled, with O)", "on_the_relaxed_bare_face": "each element's outermost atom lies at a depth of 0.0 Å for O, 0.6 Å for Sb and 2.1 Å for La", "hse06_gap_eV": 4.7, "r2scan_rvv10_gap_without_spin_orbit_coupling_eV": 3.91, "spin_orbit_coupling_included": true, "bare_ionisation_energy_eV": 8.49, "bare_electron_affinity_eV": 3.79}, "film": {"formula": "Os", "space_group": "P6_3/mmc", "lattice_lengths_A": [2.728, 2.728, 4.315], "face": "(0001)", "cells_in_the_ending": 1, "outer_planes_before_relaxing": "Os, Os at 2.2 Å", "note": "The lattice lengths are the unstrained crystal's, and the bare levels the strained film's.", "bare_work_function_eV": 5.4}, "fit": "11 cells of Os(0001) on 1 of LaSb₅O₁₂(10-14), with [5-4-10] along [1-210], in 73.1 Å² and 174 atoms; the film is strained by +4.3% and −1.2% in the plane and −0.5% along its normal", "values": {"electron_barrier_eV": 1.89, "hole_barrier_eV": 2.81, "work_of_separation_J_per_m2": 2.02, "shortest_distance_across_A": 1.94, "interface_dipole_eV": -0.28}, "standard_errors": {}, "definitions": {"electron_barrier_eV": "The substrate's conduction edge less the Fermi level.", "hole_barrier_eV": "The Fermi level less the substrate's valence edge.", "work_of_separation_J_per_m2": "The energy to part the interface into two relaxed slabs, with the film still strained.", "shortest_distance_across_A": "The shortest distance between an atom of the substrate and one of the film.", "interface_dipole_eV": "How far joining raises the film's levels against the substrate's, from where a common vacuum level puts them."}, "search": ["the learned potential PET-MAD, with D3's dispersion, relaxed 32 placings, and has a work of separation of 2.44 J/m² for this one, against its own bare slabs", "LaSb₅O₁₂ ends, before relaxing and in one cell of its face, in O, Sb at 0.7 Å, SbO₃ at 1.2 Å, LaSbO₄ at 2.5 Å (the cut goes through a plane of O₃, and leaves it partly filled, with O)", "Os ends, before relaxing and in one cell of its face, in Os, Os at 2.2 Å"], "other_endings": [], "bonding": "shortest distance across 1.94 Å (Os–O, the film's atom first); contacts within 1.17 times their covalent radii and 0.7 Å of both atoms' shortest: Os–O 8.2 per nm² at 1.94–2.07 Å, Os–Sb 4.1 per nm² at 2.53–2.71 Å, Os–La 1.4 per nm² at 3.67 Å", "structure": {"cell_A": [[7.285, 0.0, 0.0], [0.0, 10.033, 0.0], [0.0, 0.0, 48.0]], "symbols": "O Sb Sb O O O O O La Sb O O O O O O Sb Sb Sb Sb O O O O O O La Sb O O O O O O Sb Sb Sb Sb O O O O O O La Sb O O O O O O Sb Sb Sb Sb O O O O O O La Sb O O O O O O Sb Sb Sb Sb O O O O O O La Sb O O O O O O Sb Sb Sb Sb O O O O O O La Sb O O O O O Sb Sb O Os Os Os Os Os Os Os Os Os Os Os Os Os Os Os Os Os Os Os Os Os Os Os Os Os Os Os Os Os Os Os Os Os Os Os Os Os Os Os Os Os Os Os Os Os Os Os Os Os Os Os Os Os Os Os Os Os Os Os Os Os Os Os Os Os Os", "substrate_atoms": 108, "positions_from_the_learned_potential_A": [[6.77, 6.85, 7.21], [1.39, 6.34, 7.49], [0.01, 2.06, 8.18], [0.04, 0.13, 8.11], [1.69, 7.93, 8.54], [6.15, 7.58, 8.29], [1.46, 2.24, 9.48], [5.78, 2.18, 9.44], [3.76, 3.84, 9.69], [0.1, 8.7, 9.41], [5.61, 5.07, 9.48], [1.35, 5.14, 9.08], [3.63, 1.2, 10.44], [5.93, 9.45, 10.58], [1.36, 9.51, 10.71], [0.04, 7.25, 10.79], [7.19, 5.26, 10.59], [5.44, 1.25, 11.18], [1.82, 1.32, 11.22], [3.64, 7.37, 11.58], [3.58, 5.37, 11.58], [4.99, 3.12, 11.77], [2.27, 3.16, 11.77], [7.26, 1.45, 11.93], [5.09, 7.43, 12.91], [2.22, 7.48, 12.94], [0.01, 8.92, 12.89], [3.64, 3.92, 12.96], [2.19, 0.46, 12.97], [5.05, 0.38, 12.91], [0.0, 6.42, 13.91], [2.27, 4.72, 14.12], [5.01, 4.72, 14.12], [3.64, 2.5, 14.32], [3.64, 0.52, 14.32], [1.82, 6.57, 14.66], [5.46, 6.57, 14.66], [0.0, 2.58, 15.0], [0.0, 0.6, 15.0], [1.37, 8.41, 15.21], [5.91, 8.41, 15.21], [3.64, 6.71, 15.41], [1.44, 2.69, 16.36], [5.85, 2.69, 16.36], [3.64, 4.2, 16.38], [-0.0, 9.21, 16.38], [5.85, 5.7, 16.4], [1.44, 5.7, 16.4], [3.64, 1.68, 17.35], [5.91, 10.01, 17.55], [1.37, 10.01, 17.55], [-0.0, 7.79, 17.76], [-0.0, 5.81, 17.76], [5.46, 1.82, 18.1], [1.82, 1.82, 18.1], [3.64, 7.87, 18.44], [3.64, 5.89, 18.44], [5.01, 3.67, 18.65], [2.27, 3.67, 18.65], [0.0, 1.97, 18.85], [5.08, 7.98, 19.8], [2.2, 7.98, 19.8], [-0.0, 9.49, 19.82], [3.64, 4.47, 19.82], [2.2, 0.96, 19.84], [5.08, 0.96, 19.84], [-0.0, 6.97, 20.79], [2.27, 5.27, 20.99], [5.01, 5.27, 20.99], [3.64, 3.05, 21.2], [3.64, 1.07, 21.2], [1.82, 7.11, 21.54], [5.46, 7.11, 21.54], [-0.0, 3.13, 21.88], [0.0, 1.15, 21.88], [1.37, 8.96, 22.08], [5.91, 8.96, 22.08], [3.64, 7.26, 22.29], [1.4, 3.27, 23.27], [5.81, 3.22, 23.25], [3.62, 4.75, 23.32], [0.02, 9.76, 23.25], [5.81, 6.27, 23.31], [1.46, 6.19, 23.25], [3.57, 2.19, 24.3], [5.91, 0.48, 24.4], [1.33, 0.55, 24.47], [0.17, 8.31, 24.61], [0.03, 6.34, 24.58], [5.41, 2.32, 24.97], [1.72, 2.39, 25.02], [4.03, 8.3, 25.49], [3.51, 6.38, 25.68], [4.95, 4.14, 25.6], [2.22, 4.19, 25.6], [7.17, 2.49, 25.77], [5.58, 8.4, 26.66], [2.8, 9.18, 26.84], [7.23, 9.88, 26.64], [3.6, 4.82, 26.92], [1.96, 1.68, 26.85], [5.04, 1.23, 26.64], [2.15, 5.43, 28.12], [4.96, 5.74, 28.03], [3.86, 3.24, 28.12], [3.46, 0.83, 27.71], [7.14, 5.64, 27.93], [4.3, 7.84, 29.11], [5.03, 0.44, 40.79], [6.1, 1.63, 38.72], [5.01, 0.42, 36.56], [6.09, 1.62, 34.43], [5.02, 0.42, 32.28], [6.13, 1.6, 30.2], [3.04, 2.26, 40.79], [4.12, 3.45, 38.72], [3.02, 2.24, 36.56], [4.11, 3.46, 34.42], [3.03, 2.26, 32.26], [4.09, 3.41, 30.11], [0.39, 1.35, 40.79], [1.47, 2.54, 38.72], [0.37, 1.33, 36.56], [1.47, 2.54, 34.42], [0.36, 1.33, 32.28], [1.4, 2.47, 30.21], [3.7, 5.0, 40.79], [4.78, 6.19, 38.72], [3.68, 4.98, 36.56], [4.77, 6.18, 34.4], [3.69, 4.97, 32.2], [4.78, 6.09, 30.06], [1.05, 4.08, 40.79], [2.13, 5.28, 38.72], [1.03, 4.06, 36.56], [2.13, 5.27, 34.42], [1.03, 4.06, 32.26], [2.09, 5.23, 30.14], [5.69, 3.17, 40.79], [6.77, 4.36, 38.72], [5.67, 3.15, 36.56], [6.76, 4.37, 34.41], [5.65, 3.14, 32.27], [6.8, 4.3, 30.18], [4.36, 7.73, 40.79], [5.44, 8.92, 38.72], [4.34, 7.71, 36.56], [5.43, 8.91, 34.42], [4.35, 7.7, 32.23], [5.55, 9.05, 30.14], [1.71, 6.82, 40.79], [2.79, 8.01, 38.72], [1.69, 6.8, 36.56], [2.79, 7.99, 34.41], [1.69, 6.78, 32.25], [2.66, 8.04, 30.18], [6.35, 5.91, 40.79], [0.14, 7.1, 38.72], [6.33, 5.89, 36.56], [0.13, 7.08, 34.41], [6.31, 5.89, 32.21], [0.19, 7.13, 30.15], [2.38, 9.56, 40.79], [3.45, 0.72, 38.72], [2.36, 9.54, 36.56], [3.45, 0.71, 34.42], [2.35, 9.52, 32.28], [3.44, 0.7, 30.23], [7.01, 8.65, 40.79], [0.81, 9.84, 38.72], [6.99, 8.62, 36.56], [0.8, 9.83, 34.43], [6.98, 8.63, 32.28], [0.77, 9.8, 30.2]], "relaxed_positions_A": [[6.77, 6.85, 7.21], [1.39, 6.34, 7.49], [0.01, 2.06, 8.18], [0.04, 0.13, 8.11], [1.69, 7.93, 8.54], [6.15, 7.58, 8.29], [1.46, 2.24, 9.48], [5.78, 2.18, 9.44], [3.76, 3.84, 9.69], [0.1, 8.7, 9.41], [5.61, 5.07, 9.48], [1.35, 5.14, 9.08], [3.63, 1.2, 10.44], [5.93, 9.45, 10.58], [1.36, 9.51, 10.71], [0.04, 7.25, 10.79], [7.19, 5.26, 10.59], [5.44, 1.25, 11.18], [1.82, 1.32, 11.22], [3.64, 7.37, 11.58], [3.58, 5.37, 11.58], [4.99, 3.12, 11.77], [2.27, 3.16, 11.77], [7.26, 1.45, 11.93], [5.09, 7.43, 12.91], [2.22, 7.48, 12.94], [0.01, 8.92, 12.89], [3.64, 3.92, 12.96], [2.19, 0.46, 12.97], [5.05, 0.38, 12.91], [0.0, 6.42, 13.91], [2.27, 4.72, 14.12], [5.01, 4.72, 14.12], [3.64, 2.5, 14.32], [3.64, 0.52, 14.32], [1.82, 6.57, 14.66], [5.46, 6.57, 14.66], [0.0, 2.58, 15.0], [0.0, 0.6, 15.0], [1.37, 8.41, 15.21], [5.91, 8.41, 15.21], [3.64, 6.71, 15.41], [1.44, 2.69, 16.36], [5.85, 2.69, 16.36], [3.64, 4.2, 16.38], [0.0, 9.21, 16.38], [5.85, 5.7, 16.4], [1.44, 5.7, 16.4], [3.64, 1.68, 17.35], [5.91, 10.01, 17.55], [1.37, 10.01, 17.55], [0.0, 7.79, 17.76], [0.0, 5.81, 17.76], [5.46, 1.82, 18.1], [1.82, 1.82, 18.1], [3.64, 7.87, 18.44], [3.64, 5.89, 18.44], [5.01, 3.67, 18.65], [2.27, 3.67, 18.65], [0.0, 1.97, 18.85], [5.08, 7.98, 19.8], [2.2, 7.98, 19.8], [0.0, 9.49, 19.82], [3.64, 4.47, 19.82], [2.2, 0.96, 19.84], [5.08, 0.96, 19.84], [0.0, 6.97, 20.79], [2.27, 5.27, 20.99], [5.01, 5.27, 20.99], [3.64, 3.05, 21.2], [3.64, 1.07, 21.2], [1.82, 7.11, 21.54], [5.46, 7.11, 21.54], [0.0, 3.13, 21.88], [0.0, 1.15, 21.88], [1.37, 8.96, 22.08], [5.91, 8.96, 22.08], [3.64, 7.26, 22.29], [1.41, 3.27, 23.26], [5.82, 3.23, 23.24], [3.63, 4.76, 23.32], [0.02, 9.76, 23.24], [5.82, 6.27, 23.3], [1.46, 6.2, 23.25], [3.58, 2.2, 24.29], [5.91, 0.5, 24.38], [1.34, 0.56, 24.45], [0.16, 8.31, 24.6], [0.03, 6.34, 24.58], [5.41, 2.33, 24.98], [1.73, 2.41, 25.0], [4.03, 8.34, 25.54], [3.49, 6.43, 25.74], [4.94, 4.16, 25.6], [2.24, 4.21, 25.58], [7.19, 2.52, 25.73], [5.6, 8.42, 26.68], [2.85, 9.26, 26.89], [7.28, 9.87, 26.62], [3.59, 4.83, 26.93], [1.97, 1.71, 26.83], [5.06, 1.25, 26.64], [2.13, 5.35, 28.15], [4.92, 5.76, 28.05], [3.86, 3.23, 28.12], [3.48, 0.95, 27.73], [7.14, 5.62, 27.95], [4.27, 7.86, 29.14], [5.0, 0.41, 40.78], [6.08, 1.6, 38.71], [4.98, 0.39, 36.55], [6.09, 1.61, 34.4], [5.02, 0.41, 32.27], [6.14, 1.6, 30.22], [3.02, 2.23, 40.78], [4.09, 3.43, 38.71], [3.0, 2.21, 36.55], [4.1, 3.44, 34.38], [3.01, 2.25, 32.26], [4.1, 3.4, 30.15], [0.37, 1.32, 40.78], [1.44, 2.51, 38.71], [0.35, 1.3, 36.55], [1.46, 2.52, 34.39], [0.36, 1.31, 32.27], [1.39, 2.46, 30.23], [3.68, 4.97, 40.78], [4.76, 6.16, 38.71], [3.66, 4.95, 36.55], [4.76, 6.16, 34.36], [3.68, 4.96, 32.2], [4.77, 6.08, 30.07], [1.03, 4.06, 40.78], [2.11, 5.25, 38.71], [1.01, 4.04, 36.55], [2.13, 5.25, 34.39], [1.01, 4.05, 32.25], [2.08, 5.21, 30.16], [5.66, 3.15, 40.78], [6.74, 4.34, 38.71], [5.65, 3.13, 36.55], [6.75, 4.35, 34.37], [5.64, 3.13, 32.28], [6.76, 4.3, 30.21], [4.34, 7.71, 40.78], [5.42, 8.9, 38.71], [4.32, 7.69, 36.55], [5.42, 8.89, 34.38], [4.33, 7.69, 32.24], [5.53, 9.04, 30.16], [1.69, 6.79, 40.78], [2.77, 7.99, 38.71], [1.67, 6.77, 36.55], [2.78, 7.98, 34.38], [1.68, 6.76, 32.24], [2.64, 8.03, 30.18], [6.33, 5.88, 40.78], [0.12, 7.07, 38.71], [6.31, 5.86, 36.55], [0.13, 7.06, 34.38], [6.3, 5.88, 32.22], [0.19, 7.12, 30.18], [2.35, 9.53, 40.78], [3.43, 0.69, 38.71], [2.33, 9.51, 36.55], [3.44, 0.7, 34.39], [2.32, 9.5, 32.28], [3.42, 0.7, 30.25], [6.99, 8.62, 40.78], [0.78, 9.81, 38.71], [6.97, 8.6, 36.55], [0.79, 9.81, 34.39], [6.98, 8.62, 32.27], [0.74, 9.8, 30.21]], "largest_force_eV_per_A": 0.073}, "notes_on_the_results": {"warnings": ["LaSb₅O₁₂'s bare levels, and so the dipole, are those of its partly filled plane, and may be far from a real surface's. So may the line-up, where the crystals hardly bond.", "The joined cell has rearranged, moving an atom of Sb in LaSb₅O₁₂ by 2.7 Å, and another search could end elsewhere.", "The crystals have begun to react or mix, and the values include that. These atoms have lost at least half of their shortest bonds to their own crystal, and are bonded to the other: 1 O of LaSb₅O₁₂ (from Sb to Os).", "Alone, the slab of LaSb₅O₁₂ has rearranged, moving an atom of O by 3.2 Å. Its bare levels are that slab's, and the work is measured against it.", "The method joins the film to the table's slab again only where under 0.5 J/m² of work is left, so this joined cell is the search's own, and may not be the lowest. A lower one would have a higher work, and could have another line-up and dipole.", "The comparison with measurements had each search's own bare slabs and joined cell, so it doesn't test a work that is found this way."]}, "run_times": ["structure search with the learned potential PET-MAD and D3 (174 atoms): 675 s on 16 vCPUs (AMD EPYC).", "r²SCAN+rVV10 potentials and edges of a bulk crystal in our DFT code (18 atoms): 7 s on 16 vCPUs (AMD EPYC).", "HSE06 band edges of a bulk crystal in our DFT code (18 atoms): 17 s on 16 vCPUs (AMD EPYC).", "r²SCAN+rVV10 relaxation of a slab in our DFT code, 3 runs (66 to 174 atoms): 47 to 290 s each on 16 vCPUs (AMD EPYC).", "r²SCAN+rVV10 single point of a slab in our DFT code (174 atoms): 699 s on 60 vCPUs (Intel Xeon).", "r²SCAN+rVV10 single point of a slab in our DFT code, 2 runs (66 to 108 atoms): 136 to 184 s each on 16 vCPUs (AMD EPYC, Intel Xeon).", "r²SCAN+rVV10 single point of the table's slab in our DFT code (108 atoms): 222 s on 16 vCPUs (Intel Xeon).", "HSE06 band edges of LaSb₅O₁₂, at listed points and over the zone, in our DFT code (18 atoms): 48 s on 16 vCPUs (Intel Xeon)."]}